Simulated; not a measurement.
{"series": "Selective deposition: Hf(NMe₂)₄ [tetrakis(dimethylamido)hafnium] on a layer of each inhibitor on β-Si₃N₄(0001) with 6.0 OH and 6.0 NH per nm²", "what_changes": "the inhibitor", "about": "These values are gathered from the members' own records, and the series may have further members that aren't given here. A pair of members is compared in the methods that have both. The methods disagree on it if two put it in opposite orders, each by more than any stated margin, and it's otherwise too close to tell if one is within that margin. Signs are counted likewise. A percentage is null where the mean size is within the margin. Agreement between methods doesn't show that they're right.", "quantities": [{"quantity": "the whole precursor's adsorption energy on the full layer, in eV", "methods_and_checks": ["Plane-wave PAW DFT on slabs in the DFT code. Learned potentials proposed the structures, r²SCAN+rVV10 converged them, and any other method is a single point on those. Energies have no zero-point terms. Each member has the fastest of its searched reactions, by transition-state theory at 250 °C and 10 Pa, so the sort can change along the series. A product can fall back until its by-product leaves, or until a further step uses it up, which is assumed to take a second. An H atom that splits off an arriving molecule on a metal is assumed not to return. The layer is one packing in a small periodic cell, on an ideal slab, and a missing molecule repeats in every cell. A real layer has a range of gaps, and boundaries and dirt, and can spread aside to make room. A co-reactant can also change it, as by hydrolysing a silane's remaining ligands. So these numbers don't say whether a real film grows. No barrier in a layer has been checked against a measurement. Forty cases on layers were searched again, from another seed and with twice the effort. In r²SCAN+rVV10, 76 bound states moved by 0.06 eV on average (5% of the binding), and three were lower by 0.2 to 0.9 eV. 126 reactions' tops moved by 0.15 eV (13% of their mean distance from the gas's level): 12 were lower by 0.2 to 1.3 eV, and 14 higher by 0.2 to 1.0. So the fastest rate at 250 °C moved over a hundredfold on 17 of 75 faces. Both searches share their potentials and their rules for sites, and can miss the same path. These are calculated steps on ideal slabs, and no forecast of whether or where a film grows, even where the methods agree. A rule that we built on such steps called 22 of 50 published cases of selective deposition rightly (44%), where always saying “no selectivity” gets 25."], "members": [{"member": "SiMe₂(NMe₂)₂ [bis(dimethylamino)dimethylsilane]", "r²SCAN+rVV10": -0.57, "rev-vdW-DF2": -0.54, "optB88-vdW": -0.8, "HSE06-D3(BJ)": -0.67, "ωB97M-V": -0.64}, {"member": "SiMe₃(NMe₂) [(dimethylamino)trimethylsilane]", "r²SCAN+rVV10": -0.55, "rev-vdW-DF2": -0.46, "optB88-vdW": -0.71, "HSE06-D3(BJ)": -0.59, "ωB97M-V": -0.61}], "agreement": {"margin": 0.1, "all methods": {"on_each_member's_sign": {"agree": 2, "disagree": 0}, "on_each_pair's_order": {"agree": 0, "disagree": 0, "too_close_to_tell": 1}}, "rev-vdW-DF2 against r²SCAN+rVV10": {"on_each_member's_sign": {"agree": 2, "disagree": 0}, "on_each_pair's_order": {"agree": 0, "disagree": 0, "too_close_to_tell": 1}, "mean_difference": 0.06, "mean_absolute_difference_as_percent_of_the_mean_size": 10.7, "mean_absolute_difference_in_changes_between_members_as_percent_of_their_mean_size": null}, "optB88-vdW against r²SCAN+rVV10": {"on_each_member's_sign": {"agree": 2, "disagree": 0}, "on_each_pair's_order": {"agree": 0, "disagree": 0, "too_close_to_tell": 1}, "mean_difference": -0.195, "mean_absolute_difference_as_percent_of_the_mean_size": 34.8, "mean_absolute_difference_in_changes_between_members_as_percent_of_their_mean_size": null}, "HSE06-D3(BJ) against r²SCAN+rVV10": {"on_each_member's_sign": {"agree": 2, "disagree": 0}, "on_each_pair's_order": {"agree": 0, "disagree": 0, "too_close_to_tell": 1}, "mean_difference": -0.07, "mean_absolute_difference_as_percent_of_the_mean_size": 12.5, "mean_absolute_difference_in_changes_between_members_as_percent_of_their_mean_size": null}, "ωB97M-V against r²SCAN+rVV10": {"on_each_member's_sign": {"agree": 2, "disagree": 0}, "on_each_pair's_order": {"agree": 0, "disagree": 0, "too_close_to_tell": 1}, "mean_difference": -0.065, "mean_absolute_difference_as_percent_of_the_mean_size": 11.6, "mean_absolute_difference_in_changes_between_members_as_percent_of_their_mean_size": null}}}, {"quantity": "the energy of the fastest reaction's top on the full layer, from the reactants, in eV", "methods_and_checks": ["Plane-wave PAW DFT on slabs in the DFT code. Learned potentials proposed the structures, r²SCAN+rVV10 converged them, and any other method is a single point on those. Energies have no zero-point terms. Each member has the fastest of its searched reactions, by transition-state theory at 250 °C and 10 Pa, so the sort can change along the series. A product can fall back until its by-product leaves, or until a further step uses it up, which is assumed to take a second. An H atom that splits off an arriving molecule on a metal is assumed not to return. The layer is one packing in a small periodic cell, on an ideal slab, and a missing molecule repeats in every cell. A real layer has a range of gaps, and boundaries and dirt, and can spread aside to make room. A co-reactant can also change it, as by hydrolysing a silane's remaining ligands. So these numbers don't say whether a real film grows. No barrier in a layer has been checked against a measurement. Forty cases on layers were searched again, from another seed and with twice the effort. In r²SCAN+rVV10, 76 bound states moved by 0.06 eV on average (5% of the binding), and three were lower by 0.2 to 0.9 eV. 126 reactions' tops moved by 0.15 eV (13% of their mean distance from the gas's level): 12 were lower by 0.2 to 1.3 eV, and 14 higher by 0.2 to 1.0. So the fastest rate at 250 °C moved over a hundredfold on 17 of 75 faces. Both searches share their potentials and their rules for sites, and can miss the same path. These are calculated steps on ideal slabs, and no forecast of whether or where a film grows, even where the methods agree. A rule that we built on such steps called 22 of 50 published cases of selective deposition rightly (44%), where always saying “no selectivity” gets 25."], "members": [{"member": "SiMe₂(NMe₂)₂ [bis(dimethylamino)dimethylsilane]", "note": "O–H* + Hf(NMe₂)₄ → O–Hf(NMe₂)₃* + HNMe₂. Its top is a constrained structure, and no saddle.", "rev-vdW-DF2": 1.98, "optB88-vdW": 1.58, "HSE06-D3(BJ)": 1.78, "ωB97M-V": 1.61}, {"member": "SiMe₃(NMe₂) [(dimethylamino)trimethylsilane]", "note": "O–H* + Hf(NMe₂)₄ → O–Hf(NMe₂)₃* + HNMe₂. Its top is a constrained structure, and no saddle.", "r²SCAN+rVV10": 0.62, "rev-vdW-DF2": 0.95, "optB88-vdW": 0.49, "HSE06-D3(BJ)": 0.75, "ωB97M-V": 0.45}]}, {"quantity": "the whole precursor's adsorption energy on the layer with one molecule missing, in eV", "methods_and_checks": ["Plane-wave PAW DFT on slabs in the DFT code. Learned potentials proposed the structures, r²SCAN+rVV10 converged them, and any other method is a single point on those. Energies have no zero-point terms. Each member has the fastest of its searched reactions, by transition-state theory at 250 °C and 10 Pa, so the sort can change along the series. A product can fall back until its by-product leaves, or until a further step uses it up, which is assumed to take a second. An H atom that splits off an arriving molecule on a metal is assumed not to return. The layer is one packing in a small periodic cell, on an ideal slab, and a missing molecule repeats in every cell. A real layer has a range of gaps, and boundaries and dirt, and can spread aside to make room. A co-reactant can also change it, as by hydrolysing a silane's remaining ligands. So these numbers don't say whether a real film grows. No barrier in a layer has been checked against a measurement. Forty cases on layers were searched again, from another seed and with twice the effort. In r²SCAN+rVV10, 76 bound states moved by 0.06 eV on average (5% of the binding), and three were lower by 0.2 to 0.9 eV. 126 reactions' tops moved by 0.15 eV (13% of their mean distance from the gas's level): 12 were lower by 0.2 to 1.3 eV, and 14 higher by 0.2 to 1.0. So the fastest rate at 250 °C moved over a hundredfold on 17 of 75 faces. Both searches share their potentials and their rules for sites, and can miss the same path. These are calculated steps on ideal slabs, and no forecast of whether or where a film grows, even where the methods agree. A rule that we built on such steps called 22 of 50 published cases of selective deposition rightly (44%), where always saying “no selectivity” gets 25."], "members": [{"member": "SiMe₂(NMe₂)₂ [bis(dimethylamino)dimethylsilane]", "r²SCAN+rVV10": -1.16, "rev-vdW-DF2": -1.01, "optB88-vdW": -1.43, "HSE06-D3(BJ)": -1.21, "ωB97M-V": -1.2}, {"member": "SiMe₃(NMe₂) [(dimethylamino)trimethylsilane]", "r²SCAN+rVV10": -1.37, "rev-vdW-DF2": -1.09, "optB88-vdW": -1.57, "HSE06-D3(BJ)": -1.36, "ωB97M-V": -1.41}], "agreement": {"margin": 0.1, "all methods": {"on_each_member's_sign": {"agree": 2, "disagree": 0}, "on_each_pair's_order": {"agree": 0, "disagree": 0, "too_close_to_tell": 1}}, "rev-vdW-DF2 against r²SCAN+rVV10": {"on_each_member's_sign": {"agree": 2, "disagree": 0}, "on_each_pair's_order": {"agree": 0, "disagree": 0, "too_close_to_tell": 1}, "mean_difference": 0.215, "mean_absolute_difference_as_percent_of_the_mean_size": 17.0, "mean_absolute_difference_in_changes_between_members_as_percent_of_their_mean_size": 61.9}, "optB88-vdW against r²SCAN+rVV10": {"on_each_member's_sign": {"agree": 2, "disagree": 0}, "on_each_pair's_order": {"agree": 1, "disagree": 0}, "mean_difference": -0.235, "mean_absolute_difference_as_percent_of_the_mean_size": 18.6, "mean_absolute_difference_in_changes_between_members_as_percent_of_their_mean_size": 33.3}, "HSE06-D3(BJ) against r²SCAN+rVV10": {"on_each_member's_sign": {"agree": 2, "disagree": 0}, "on_each_pair's_order": {"agree": 1, "disagree": 0}, "mean_difference": -0.02, "mean_absolute_difference_as_percent_of_the_mean_size": 2.4, "mean_absolute_difference_in_changes_between_members_as_percent_of_their_mean_size": 28.6}, "ωB97M-V against r²SCAN+rVV10": {"on_each_member's_sign": {"agree": 2, "disagree": 0}, "on_each_pair's_order": {"agree": 1, "disagree": 0}, "mean_difference": -0.04, "mean_absolute_difference_as_percent_of_the_mean_size": 3.2, "mean_absolute_difference_in_changes_between_members_as_percent_of_their_mean_size": 0.0}}}, {"quantity": "the energy of the fastest reaction's top on the layer with one molecule missing, from the reactants, in eV", "methods_and_checks": ["Plane-wave PAW DFT on slabs in the DFT code. Learned potentials proposed the structures, r²SCAN+rVV10 converged them, and any other method is a single point on those. Energies have no zero-point terms. Each member has the fastest of its searched reactions, by transition-state theory at 250 °C and 10 Pa, so the sort can change along the series. A product can fall back until its by-product leaves, or until a further step uses it up, which is assumed to take a second. An H atom that splits off an arriving molecule on a metal is assumed not to return. The layer is one packing in a small periodic cell, on an ideal slab, and a missing molecule repeats in every cell. A real layer has a range of gaps, and boundaries and dirt, and can spread aside to make room. A co-reactant can also change it, as by hydrolysing a silane's remaining ligands. So these numbers don't say whether a real film grows. No barrier in a layer has been checked against a measurement. Forty cases on layers were searched again, from another seed and with twice the effort. In r²SCAN+rVV10, 76 bound states moved by 0.06 eV on average (5% of the binding), and three were lower by 0.2 to 0.9 eV. 126 reactions' tops moved by 0.15 eV (13% of their mean distance from the gas's level): 12 were lower by 0.2 to 1.3 eV, and 14 higher by 0.2 to 1.0. So the fastest rate at 250 °C moved over a hundredfold on 17 of 75 faces. Both searches share their potentials and their rules for sites, and can miss the same path. These are calculated steps on ideal slabs, and no forecast of whether or where a film grows, even where the methods agree. A rule that we built on such steps called 22 of 50 published cases of selective deposition rightly (44%), where always saying “no selectivity” gets 25."], "members": [{"member": "SiMe₂(NMe₂)₂ [bis(dimethylamino)dimethylsilane]", "note": "O–H* + Hf(NMe₂)₄ → O–Hf(NMe₂)₃* + HNMe₂.", "r²SCAN+rVV10": -1.15, "rev-vdW-DF2": -1.01, "optB88-vdW": -1.42, "HSE06-D3(BJ)": -1.18, "ωB97M-V": -1.13}, {"member": "SiMe₃(NMe₂) [(dimethylamino)trimethylsilane]", "note": "O–H* + Hf(NMe₂)₄ → O–Hf(NMe₂)₃* + HNMe₂. Its top is a constrained structure, and no saddle.", "r²SCAN+rVV10": -1.19, "rev-vdW-DF2": -1.01, "optB88-vdW": -1.47, "HSE06-D3(BJ)": -1.21, "ωB97M-V": -1.22}], "agreement": {"margin": 0.1, "all methods": {"on_each_member's_sign": {"agree": 2, "disagree": 0}, "on_each_pair's_order": {"agree": 0, "disagree": 0, "too_close_to_tell": 1}}, "rev-vdW-DF2 against r²SCAN+rVV10": {"on_each_member's_sign": {"agree": 2, "disagree": 0}, "on_each_pair's_order": {"agree": 0, "disagree": 0, "too_close_to_tell": 1}, "mean_difference": 0.16, "mean_absolute_difference_as_percent_of_the_mean_size": 13.7, "mean_absolute_difference_in_changes_between_members_as_percent_of_their_mean_size": null}, "optB88-vdW against r²SCAN+rVV10": {"on_each_member's_sign": {"agree": 2, "disagree": 0}, "on_each_pair's_order": {"agree": 0, "disagree": 0, "too_close_to_tell": 1}, "mean_difference": -0.275, "mean_absolute_difference_as_percent_of_the_mean_size": 23.5, "mean_absolute_difference_in_changes_between_members_as_percent_of_their_mean_size": null}, "HSE06-D3(BJ) against r²SCAN+rVV10": {"on_each_member's_sign": {"agree": 2, "disagree": 0}, "on_each_pair's_order": {"agree": 0, "disagree": 0, "too_close_to_tell": 1}, "mean_difference": -0.025, "mean_absolute_difference_as_percent_of_the_mean_size": 2.1, "mean_absolute_difference_in_changes_between_members_as_percent_of_their_mean_size": null}, "ωB97M-V against r²SCAN+rVV10": {"on_each_member's_sign": {"agree": 2, "disagree": 0}, "on_each_pair's_order": {"agree": 0, "disagree": 0, "too_close_to_tell": 1}, "mean_difference": -0.005, "mean_absolute_difference_as_percent_of_the_mean_size": 2.1, "mean_absolute_difference_in_changes_between_members_as_percent_of_their_mean_size": null}}}]}